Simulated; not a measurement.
{"formula": "LuB6O9(OH)3", "space_group": "R3c", "property": "Bader charges", "method": {"name": "r²SCAN, with Bader's analysis of the density", "program": "our DFT code", "known_error": "In our tests on over 100 crystals, our DFT code's and VASP's mean charges of an element differed by 0.01 e in the median, and by about 0.3 e at most, in perchlorates, where our DFT code's match a calculation with all the electrons."}, "notes": ["Sites are numbered by element in the order of the structure's list, and are given only where an element's atoms differ by 0.05 e or more.", "A Bader charge is not an oxidation state: in a salt it's usually smaller, and in an alloy it also counts how the atoms share the space.", "Our own script averages the atoms' charges, and gives any maximum of the density on a bond between two like atoms of a non-metal or metalloid to those atoms.", "The remaining notes are on the crystal's structure and ground state.", "The gap in r²SCAN is typically 20 to 30% too narrow, by our tests."], "structure": {"cell": {"a": 8.379, "c": 20.381}, "sites": [["Lu", "6a", 0, 0, 0.0004], ["H", "18b", 0.0983, 0.5413, 0.0531], ["B", "18b", 0.0074, 0.2967, 0.5826], ["B", "18b", 0.1006, 0.4207, 0.8], ["O", "18b", 0.0555, 0.2268, 0.9258], ["O", "18b", 0.0856, 0.2218, 0.0814], ["O", "18b", 0.0879, 0.3462, 0.1837], ["O", "18b", 0.1329, 0.3344, 0.3004]], "relaxed_in": "r²SCAN", "starting_structure": "a guess, made by putting other elements into another crystal's structure, and relaxing or resizing it with learned potentials"}, "values": {"mean_charges_e": {"Lu": 2.32, "H": 0.64, "B": 2.44, "O": -1.57}, "charges_of_unlike_sites_e": {"O1": -1.44, "O2": -1.61, "O3": -1.62, "O4": -1.62}, "mean_basin_volumes_Å3": {"Lu": 11.1, "H": 2.0, "B": 1.4, "O": 14.4}}, "ground_state": {"method": "r²SCAN", "program": "our DFT code", "energy_above_hull_meV_per_atom": 0, "magnetic_order": "none"}, "notes_on_the_results": {"notes": ["The basins leave out 4% of the cell, where the density is under 0.001 electrons per bohr³."]}, "run_times": {"this_property": ["Our DFT code, r²SCAN single point with Bader charges (44 atoms, 98 k-points): 48 s on 16 vCPUs (Intel Xeon)."]}}